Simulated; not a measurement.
{"material": "Fd-3m Si(110) on P2₁/m ZrSe₃(001)", "family": "junctions of semiconductors and insulators", "design": {"substrate": "ZrSe3", "film": "Si", "fit": 1}, "method": "One abrupt interface between two stoichiometric slabs in vacuum, at 0 K, with the film strained to the substrate. Each crystal was relaxed beforehand in r²SCAN+rVV10 in VASP. The learned potential PET-MAD ranked its faces and endings, and with D3 chose the arrangement, and but for a ferromagnet set the film's thinning and inner displacements and each slab's far face, which DFT holds as they are. r²SCAN+rVV10 in our DFT code (PAW, 480 eV, dipole correction) relaxed up to 6 Å on each side of the interface, and the same atoms of each slab alone, for up to three pairs of endings. The values are those of the pair with the highest work of separation less what its two cuts cost in the potential. Band edges are those of the unstrained bulk crystals in HSE06, plus any spin–orbit shift from r²SCAN in VASP, lined up by the atoms' potentials in each slab's middle, and followed to the interface along any field there.", "check_against_measurements": {"summary": "The valence offsets were compared with published measurements on 103 pairs, whatever face was measured, and the conduction offsets on 40, many of them derived from measured gaps. They were 0.91 and 0.93 eV off (root mean square). Half of the valence offsets were within 0.38 eV, but 19 missed by over 1 eV, and the worst by 3.9 eV. Sorted afterwards, those with a face that is said to be made neutral by a partly filled plane, or with a warning of a field, did no better than predicting no change, and those with a gap of over 6 eV were about 1.2 eV off. The work and the dipole are unchecked. About a fifth of the library was added after this comparison: most of its magnets, ordered alloys and semimetals, every crystal of over 24 atoms, and those with Pr, Nd or a noble gas.", "properties": {"valence offset": {"bar": "missed, with a mean error in a change of 0.92 eV, against a bar of 0.35 and 1.76 for predicting no change", "least_change_taken_as_resolved": "0.95 eV"}, "conduction offset": {"bar": "missed, with a mean error in a change of 0.70 eV, against a bar of 0.35 and 1.42 for predicting no change", "least_change_taken_as_resolved": "0.95 eV"}}}, "known_limit": "Our DFT code often warns that a k-mesh, which is shifted off Γ, lacks the crystal's symmetry. For 107 bulk crystals with that warning, the HSE06 gaps were within 0.1 eV of VASP's. Its effect on the slabs is untested. A slab of diamond, Si, Ge or a Si–Ge alloy has its far face, away from the interface, capped with hydrogen, which the counts of atoms include.", "warnings": ["Nothing tests whether the two crystals would react, or whether this interface could be grown. Other faces, endings or oxygen contents can give very different values."], "caution": "Some of these results are doubtful; see the notes after them.", "substrate": {"formula": "ZrSe3", "space_group": "P2_1/m", "lattice_lengths_A": [5.418, 3.761, 9.544], "face": "(001)", "cells_in_the_ending": 1, "outer_planes_before_relaxing": "Se₂, Zr at 1.7 Å, Se at 2.6 Å", "hse06_gap_eV": 0.95, "spin_orbit_coupling_included": true, "bare_ionisation_energy_eV": 5.71, "bare_electron_affinity_eV": 4.77}, "film": {"formula": "Si", "space_group": "Fd-3m", "lattice_lengths_A": [5.431, 5.431, 5.431], "face": "(110)", "cells_in_the_ending": 1, "outer_planes_before_relaxing": "Si₂, Si₂ at 1.9 Å", "hse06_gap_eV": 1.12, "spin_orbit_coupling_included": false, "bare_ionisation_energy_eV": 5.42, "bare_electron_affinity_eV": 4.31}, "fit": "1 cell of Si(110) on 1 of ZrSe₃(001), with [1-10] along [010], in 20.4 Å² and 50 atoms; the film is strained by −0.2% and −2.1% in the plane and +0.6% along its normal", "values": {"valence_offset_eV": 0.17, "conduction_offset_eV": 0.34, "work_of_separation_J_per_m2": 0.8, "shortest_distance_across_A": 2.44, "interface_dipole_eV": -0.12, "alignment": "staggered (type II), with the lower conduction edge in ZrSe₃ and the higher valence edge in Si"}, "standard_errors": {}, "definitions": {"valence_offset_eV": "The film's valence edge less the substrate's.", "conduction_offset_eV": "The film's conduction edge less the substrate's.", "work_of_separation_J_per_m2": "The energy to part the interface into two relaxed slabs, with the film still strained.", "shortest_distance_across_A": "The shortest distance between an atom of the substrate and one of the film.", "interface_dipole_eV": "How far joining raises the film's levels against the substrate's, from where a common vacuum level puts them."}, "search": ["the learned potential PET-MAD, with D3's dispersion, relaxed 32 placings, and has a work of separation of 0.92 J/m² for this one", "ZrSe₃ ends, before relaxing and in one cell of its face, in Se₂, Zr at 1.7 Å, Se at 2.6 Å", "Si ends, before relaxing and in one cell of its face, in Si₂, Si₂ at 1.9 Å"], "other_endings": [], "bonding": "shortest distance across 2.44 Å (Si–Se, the film's atom first); contacts within 1.17 times their covalent radii and 0.7 Å of both atoms' shortest: Si–Se 9.8 per nm² at 2.44 Å", "structure": {"cell_A": [[3.761, 0.0, 0.0], [0.0, 5.418, 0.0], [0.0, 0.0, 64.0]], "symbols": "Se Se Zr Se Se Zr Se Se Se Se Zr Se Se Zr Se Se Se Se Zr Se Se Zr Se Se Si Si Si Si Si Si Si Si Si Si Si Si Si Si Si Si Si Si Si Si Si Si Si Si H H", "substrate_atoms": 24, "positions_from_the_learned_potential_A": [[0.94, 5.23, 7.17], [0.93, 2.16, 7.19], [2.82, 0.98, 8.82], [2.82, 3.69, 9.8], [0.94, 0.98, 10.8], [0.94, 3.69, 11.78], [2.82, 2.49, 13.39], [2.82, 4.84, 13.45], [0.94, 1.06, 16.63], [0.94, 3.41, 16.68], [2.82, 2.21, 18.29], [2.82, 4.92, 19.26], [0.94, 2.21, 20.28], [0.94, 4.92, 21.25], [2.82, 3.72, 22.85], [2.82, 0.66, 22.91], [0.94, 2.29, 26.09], [0.94, 4.64, 26.15], [2.82, 3.45, 27.75], [2.82, 0.74, 28.78], [0.94, 3.45, 29.75], [0.94, 0.76, 30.71], [2.66, 4.79, 32.34], [2.99, 2.15, 32.34], [0.0, 2.8, 55.62], [1.88, 4.16, 55.62], [1.88, 0.08, 53.7], [0.0, 1.46, 53.71], [3.76, 2.79, 51.78], [1.88, 4.16, 51.78], [1.88, 0.08, 49.86], [3.76, 1.45, 49.86], [3.76, 2.78, 47.93], [1.88, 4.16, 47.93], [1.88, 0.08, 46.0], [3.76, 1.45, 46.0], [3.76, 2.78, 44.06], [1.88, 4.16, 44.06], [1.88, 0.08, 42.13], [3.76, 1.45, 42.13], [3.76, 2.78, 40.2], [1.88, 4.16, 40.2], [1.88, 0.08, 38.28], [3.76, 1.44, 38.28], [0.0, 2.81, 36.37], [1.87, 4.14, 36.37], [1.91, 0.1, 34.51], [3.74, 1.43, 34.51], [0.01, 1.92, 56.83], [1.88, 5.04, 56.83]], "relaxed_positions_A": [[0.94, 5.23, 7.17], [0.93, 2.16, 7.19], [2.82, 0.98, 8.82], [2.82, 3.69, 9.8], [0.94, 0.98, 10.8], [0.94, 3.69, 11.78], [2.82, 2.49, 13.39], [2.82, 4.84, 13.45], [0.94, 1.06, 16.63], [0.94, 3.41, 16.68], [2.82, 2.21, 18.29], [2.82, 4.92, 19.26], [0.94, 2.21, 20.28], [0.94, 4.92, 21.25], [2.82, 3.72, 22.85], [2.82, 0.66, 22.91], [0.94, 2.29, 26.09], [0.94, 4.64, 26.15], [2.82, 3.45, 27.75], [2.82, 0.74, 28.75], [0.94, 3.45, 29.74], [0.94, 0.75, 30.73], [2.7, 4.79, 32.32], [2.94, 2.13, 32.32], [0.0, 2.8, 55.66], [1.89, 4.16, 55.66], [1.89, 0.08, 53.74], [0.0, 1.45, 53.75], [3.76, 2.78, 51.82], [1.88, 4.15, 51.82], [1.88, 0.07, 49.9], [3.76, 1.44, 49.9], [3.76, 2.78, 47.97], [1.88, 4.15, 47.97], [1.88, 0.07, 46.04], [3.76, 1.44, 46.04], [3.76, 2.78, 44.1], [1.88, 4.15, 44.1], [1.88, 0.07, 42.17], [3.76, 1.44, 42.17], [3.76, 2.78, 40.24], [1.88, 4.15, 40.24], [1.88, 0.07, 38.31], [3.76, 1.44, 38.31], [0.01, 2.79, 36.39], [1.87, 4.13, 36.39], [1.9, 0.08, 34.52], [3.74, 1.42, 34.52], [0.01, 1.91, 56.87], [1.89, 5.04, 56.87]], "largest_force_eV_per_A": 0.043}, "notes_on_the_results": {"warnings": ["Alone, the slab of Si has states deep in its gap, as a face that isn't fully reconstructed does. Its bare levels, the dipole and the work may therefore be far from a real surface's.", "The joined cell has next to no gap in r²SCAN, so the offsets depend on how the states there are filled."]}, "run_times": ["structure search with the learned potential PET-MAD and D3 (50 atoms): 106 s on 16 vCPUs (AMD EPYC).", "r²SCAN+rVV10 potentials and edges of a bulk crystal in our DFT code, 2 runs (2 to 8 atoms): 5 to 10 s each on 16 vCPUs (AMD EPYC, Intel Xeon).", "HSE06 band edges of a bulk crystal in our DFT code, 2 runs (2 to 8 atoms): 6 to 9 s each on 16 vCPUs (AMD EPYC, Intel Xeon).", "r²SCAN+rVV10 relaxation of a slab in our DFT code, 3 runs (24 to 50 atoms): 30 to 110 s each on 16 vCPUs (AMD EPYC, Intel Xeon).", "r²SCAN+rVV10 single point of a slab in our DFT code, 3 runs (24 to 50 atoms): 6 to 33 s each on 16 vCPUs (AMD EPYC)."]}